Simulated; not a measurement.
{"formula": "BaV2O2F8", "space_group": "P-1", "property": "Bader charges", "method": {"name": "r²SCAN+rVV10, with Bader's analysis of the density", "program": "our DFT code", "known_error": "In our tests on over 100 crystals, our DFT code's and VASP's mean charges of an element differed by 0.01 e in the median, and by about 0.3 e at most, in perchlorates, where our DFT code's match a calculation with all the electrons."}, "notes": ["Sites are numbered by element in the order of the structure's list, and are given only where an element's atoms differ by 0.05 e or more.", "A Bader charge is not an oxidation state: in a salt it's usually smaller, and in an alloy it also counts how the atoms share the space.", "Our own script averages the atoms' charges, and gives any maximum of the density on a bond between two like atoms of a non-metal or metalloid to those atoms.", "The remaining notes are on the crystal's structure and ground state.", "In our tests on thirteen oxides of pentavalent V, the gap in r²SCAN was from 13% narrower than the measured one to 30% wider, and more often wider."], "caution": "The crystal's structure or ground state is in some doubt; see the notes after the results.", "values": {"mean_charges_e": {"Ba": 1.79, "V": 2.45, "O": -0.69, "F": -0.66}, "charges_of_unlike_sites_e": {"F1": -0.63, "F2": -0.64, "F3": -0.7, "F4": -0.69}, "mean_basin_volumes_Å3": {"Ba": 22.7, "V": 6.3, "O": 14.8, "F": 13.1}}, "structure": {"cell": {"a": 4.838, "b": 5.926, "c": 6.603, "alpha": 107.63, "beta": 107.34, "gamma": 93.85}, "sites": [["Ba", "1a", 0, 0, 0], ["V", "2i", 0.3256, 0.3494, 0.7151], ["O", "2i", 0.3539, 0.2678, 0.4745], ["F", "2i", -0.0325, 0.2023, 0.6722], ["F", "2i", 0.1896, 0.626, 0.7365], ["F", "2i", 0.3119, 0.4667, 0.0977], ["F", "2i", 0.5414, 0.8891, 0.1761]], "relaxed_in": "r²SCAN+rVV10", "starting_structure": "a guess, made by putting other elements into another crystal's structure, and relaxing or resizing it with learned potentials"}, "ground_state": {"method": "r²SCAN+rVV10", "program": "our DFT code", "energy_above_hull_meV_per_atom": 0, "magnetic_order": "none"}, "notes_on_the_results": {"notes": ["The remaining notes are on the crystal's structure and ground state.", "The crystal's strongest bonds, judged by their lengths, formed layers before its relaxation, and now form a three-dimensional network."]}, "run_times": {"this_property": ["Our DFT code, r²SCAN+rVV10 single point with Bader charges (13 atoms, 270 k-points): 14 s on 16 vCPUs (AMD EPYC)."]}}